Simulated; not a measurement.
{"formula": "Y2Ga5", "space_group": "C2/m", "property": "Bader charges", "method": {"name": "r²SCAN, with Bader's analysis of the density", "program": "our DFT code", "known_error": "In our tests on over 100 crystals, our DFT code's and VASP's mean charges of an element differed by 0.01 e in the median, and by about 0.3 e at most, in perchlorates, where our DFT code's match a calculation with all the electrons."}, "notes": ["Sites are numbered by element in the order of the structure's list, and are given only where an element's atoms differ by 0.05 e or more.", "A Bader charge is not an oxidation state: in a salt it's usually smaller, and in an alloy it also counts how the atoms share the space.", "Our own script averages the atoms' charges, and gives any maximum of the density on a bond between two like atoms of a non-metal or metalloid to those atoms.", "Electrons between the atoms, as in an electride, count as an atom's unless the density has a maximum there."], "structure": {"cell": {"a": 19.325, "b": 4.106, "c": 7.172, "beta": 98.94}, "sites": [["Y", "4i", 0.0525, 0, 0.2721], ["Y", "4i", 0.1657, 0, 0.8152], ["Ga", "4i", 0.2186, 0, 0.3052], ["Ga", "4i", 0.328, 0, 0.8749], ["Ga", "4i", 0.3354, 0, 0.5175], ["Ga", "4i", 0.4444, 0, 0.0582], ["Ga", "4i", 0.4453, 0, 0.3952]], "relaxed_in": "r²SCAN", "starting_structure": "a guess, made by putting other elements into another crystal's structure, and relaxing or resizing it with learned potentials"}, "values": {"mean_charges_e": {"Y": 1.62, "Ga": -0.65}, "charges_of_unlike_sites_e": {"Ga1": -0.34, "Ga2": -0.72, "Ga3": -0.51, "Ga4": -0.82, "Ga5": -0.85}, "mean_basin_volumes_Å3": {"Y": 16.9, "Ga": 21.4}}, "ground_state": {"method": "r²SCAN", "program": "our DFT code", "energy_above_hull_meV_per_atom": 0, "magnetic_order": "none"}, "run_times": {"this_property": ["Our DFT code, r²SCAN single point with Bader charges (14 atoms, 360 k-points): 19 s on 16 vCPUs (AMD EPYC)."]}}